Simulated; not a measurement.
{"solid": "ZrBr", "about": "A crystal that was calculated as a possible film or rival in conductors' atomic layer deposition. It may be unstable, or no solid at these temperatures. It was relaxed from 2 structures of databases, of which the lowest goes on, with no shaking. No other forms were searched, so this needn't be the lowest or the usual one.", "method": "Plane-wave PAW DFT, with no Hubbard U or spin–orbit coupling. rev-vdW-DF2 made the structures, and the other functionals are single points on those. Each energy had a search for lower electronic states, and is extrapolated to no smearing. optB88-vdW is close kin to rev-vdW-DF2, so their agreement shows little, and RPBE has no dispersion, which leaves layered and molecular crystals strained or unbound. Every functional's thermal terms come from rev-vdW-DF2's harmonic phonons (by phonopy), at a fixed volume, with no electronic, magnetic or configurational entropy. Melting, sublimation and other changes of phase are ignored.", "lab_check": "This sort of solid hasn't been checked against measurements here.", "formation_in_eV_an_atom": {"from": "solid Zr and Br₂ as an ideal gas at 1 bar", "static_energy": {"rev-vdW-DF2": -1.192, "r²SCAN+rVV10": -1.346, "optB88-vdW": -1.24, "RPBE": -0.96}, "agreement_on_that": "The methods agree on the sign, and range over 0.39 eV an atom, or 33% of their mean.", "enthalpy_at_298_K": {"rev-vdW-DF2": -1.181, "r²SCAN+rVV10": -1.335, "optB88-vdW": -1.229, "RPBE": -0.949}, "free_energy_at_200_°C": {"rev-vdW-DF2": -0.962, "r²SCAN+rVV10": -1.116, "optB88-vdW": -1.01, "RPBE": -0.73}, "free_energy_at_300_°C": {"rev-vdW-DF2": -0.918, "r²SCAN+rVV10": -1.071, "optB88-vdW": -0.965, "RPBE": -0.686}, "free_energy_at_400_°C": {"rev-vdW-DF2": -0.873, "r²SCAN+rVV10": -1.027, "optB88-vdW": -0.921, "RPBE": -0.641}}, "in_rev-vdW-DF2": {"space_group": "R-3m (166)", "begun_in": "C2/m", "volume_in_Å³_an_atom": 25.14, "shortest_distances_in_Å": {"Br–Zr": 2.775, "Zr–Zr": 3.089}, "structure": {"cell": {"a_Å": 3.508, "b_Å": 3.508, "c_Å": 9.646, "alpha": 100.478, "beta": 100.478, "gamma": 60.008}, "fractional_positions": "Zr 0.7079 0.7079 0.6236; Zr 0.2921 0.2921 0.3764; Br 0.1083 0.1083 0.8246; Br 0.8917 0.8917 0.1754"}, "other_forms": [{"space_group": "R-3m (166)", "higher_by_eV_an_atom": 0.0}], "phonons": {"atoms_in_the_supercell": 28, "highest_in_cm⁻¹_with_no_LO–TO_splitting": 246, "zero_point_energy_in_eV_an_atom": 0.027, "entropy_at_298_K_in_J/K_a_mole_of_formula_units": 72.4}}, "doubts": ["Some of these results are doubtful; see the notes after them."], "notes_on_the_results": {"doubts": ["The phonons' undisplaced supercell has forces of up to 0.13 eV/Å, so its k-mesh is too coarse or its electronic state is another, and its thermal terms are doubtful."]}, "run_times": ["rev-vdW-DF2 relaxation of a crystal, 2 runs (4 atoms): 9 to 23 s each on 16 vCPUs (AMD EPYC, Intel Xeon).", "rev-vdW-DF2 single point, with a search for lower electronic states, 2 runs (4 atoms): 7 to 30 s each on 16 vCPUs (AMD EPYC, Intel Xeon).", "r²SCAN+rVV10 single point, with a search for lower electronic states (4 atoms): 23 s on 16 vCPUs (Intel Xeon).", "optB88-vdW single point, with a search for lower electronic states (4 atoms): 8 s on 16 vCPUs (AMD EPYC).", "RPBE single point, with a search for lower electronic states (4 atoms): 7 s on 16 vCPUs (AMD EPYC).", "rev-vdW-DF2 forces for phonopy's finite displacements, in the DFT code (28 atoms): 36 s on 16 vCPUs (AMD EPYC)."]}